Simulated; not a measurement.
{"formula": "Ba2NiSn3", "space_group": "Fmmm", "property": "Bader charges", "method": {"name": "r²SCAN, with Bader's analysis of the density", "program": "our DFT code", "known_error": "In our tests on over 100 crystals, our DFT code's and VASP's mean charges of an element differed by 0.01 e in the median, and by about 0.3 e at most, in perchlorates, where our DFT code's match a calculation with all the electrons."}, "notes": ["A Bader charge is not an oxidation state: in a salt it's usually smaller, and in an alloy it also counts how the atoms share the space.", "Our own script averages the atoms' charges, and gives any maximum of the density on a bond between two like atoms of a non-metal or metalloid to those atoms.", "Electrons between the atoms, as in an electride, count as an atom's unless the density has a maximum there.", "The values leave out spin–orbit coupling."], "structure": {"cell": {"a": 9.296, "b": 10.347, "c": 16.181}, "sites": [["Ba", "8f", 0.25, 0.25, 0.25], ["Ba", "8h", 0, 0.258, 0], ["Ni", "8i", 0, 0, 0.1684], ["Sn", "8i", 0, 0, 0.322], ["Sn", "16n", 0.2289, 0, 0.0892]], "relaxed_in": "r²SCAN", "starting_structure": "a guess, made by putting other elements into a known structure and scaling its cell"}, "values": {"mean_charges_e": {"Ba": 1.28, "Ni": -0.56, "Sn": -0.67}, "mean_basin_volumes_Å3": {"Ba": 30.2, "Ni": 23.7, "Sn": 36.9}}, "ground_state": {"method": "r²SCAN", "program": "our DFT code", "energy_above_hull_meV_per_atom": 65, "magnetic_order": "none"}, "run_times": {"this_property": ["Our DFT code, r²SCAN single point with Bader charges (12 atoms, 243 k-points): 19 s on 16 vCPUs (Intel Xeon)."]}}